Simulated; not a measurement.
{"material": "P6₃/mmc Zr(0001) on P4mm PbTiO₃(100)", "family": "metals on semiconductors and insulators", "design": {"substrate": "PbTiO3", "film": "Zr", "fit": 1}, "method": "One abrupt interface between two stoichiometric slabs in vacuum, at 0 K, with the film strained to the substrate. Indices are on the axes of each space group's standard setting. Each crystal was relaxed beforehand in r²SCAN+rVV10 in VASP. The learned potential PET-MAD ranked its faces and endings, and with D3 chose the arrangement, and but for magnetic metals and some other magnets set the film's thinning and inner displacements and each slab's far face, which DFT holds as they are. r²SCAN+rVV10 in our DFT code (PAW, 480 eV, dipole correction) relaxed up to 6 Å on each side of the interface, and the same atoms of each slab alone, for up to three pairs of endings. The values are those of the pair with the highest work of separation less the cost of its two cuts, which is the potential's less what the bare slabs gain in DFT. Band edges are those of the unstrained bulk crystals in HSE06, plus any spin–orbit shift from r²SCAN in VASP, lined up by the atoms' potentials in each slab's middle, and followed to the interface along any field there.", "check_against_measurements": {"summary": "The barriers were compared with published measurements on 249 pairs, whatever face was measured and with a pair's two barriers related by its measured gap, and were 0.45 eV off for electrons and 0.53 for holes (root mean square), with the largest misses on wide gaps. Their differences between two substrates under one metal beat predicting none, though for electrons only narrowly without the gaps of over 5 eV, but those between two metals on one substrate didn't: they were 0.44 eV off against 0.38, though 70% of those measured at 0.2 eV or more had the right sign. The works were compared with those of 62 pairs, mostly from liquid drops on ceramics or glass and then raised by 28% (the median by which the solid metals' calculated surface energies exceed their liquids' measured surface tensions), and were 0.76 J/m² too high on average, most of all on nitrides, SiC and diamond, and their differences were worse than predicting none (1.04 against 0.54 J/m²). The dipole is unchecked. Where two metals' barriers were calculated to differ by 0.65 eV or more, the measured difference was typically a third of that, so a ranking of metals is the calculation's, and may not hold in real contacts. The 25 electron barriers that were calculated at 0.6 eV or less, with 1.5 eV or more for holes, were 0.5 eV too low on average. About a fifth of the library was added after this comparison: most of its magnets, ordered alloys and semimetals, every crystal of over 24 atoms, and those with Pr, Nd or a noble gas. Eleven electron barriers with those metals, seven of them Cr's, were then 0.77 eV off, or 0.43 without Cr on BN, which was 2.2 eV too low. Three more were stopped unfinished.", "properties": {"electron barrier": {"bar": "missed, with an error in a change of substrate of 0.63 eV, against a bar of 0.40 and 1.31 for predicting no change", "least_change_taken_as_resolved": "0.65 eV"}, "hole barrier": {"bar": "missed, with an error in a change of substrate of 0.80 eV, against a bar of 0.40 and 1.71 for predicting no change", "least_change_taken_as_resolved": "0.8 eV"}}, "failed": {"a barrier's change between two metals on one substrate": "an error of 0.44 eV, against a bar of 0.40 and 0.38 for predicting no change", "work of separation": "an error in a change of 1.04 J/m², against a bar of 0.45 and 0.54 for predicting no change"}}, "known_limit": "Against measurements of liquid metals on crystals with a gap, this method's works of separation did worse than predicting no change. They are those of ideal, clean faces, and can be many times the measured ones, above all on diamond, SiC and nitrides.", "warnings": ["Nothing tests how far the two crystals would react in time, or whether this interface could be grown. Other faces, endings or oxygen contents can give very different values."], "caution": "Some of these results are doubtful; see the notes after them.", "substrate": {"formula": "PbTiO3", "space_group": "P4mm", "lattice_lengths_A": [3.895, 3.895, 4.133], "face": "(100)", "cells_in_the_ending": 1, "outer_planes_before_relaxing": "TiO₂, PbO at 1.9 Å", "on_the_relaxed_bare_face": "each element's outermost atom lies at a depth of 0.0 Å for O, 0.2 Å for Ti and 1.8 Å for Pb", "hse06_gap_eV": 2.86, "r2scan_rvv10_gap_without_spin_orbit_coupling_eV": 2.0, "spin_orbit_coupling_included": true, "bare_ionisation_energy_eV": 6.13, "bare_electron_affinity_eV": 3.27}, "film": {"formula": "Zr", "space_group": "P6_3/mmc", "lattice_lengths_A": [3.236, 3.236, 5.14], "face": "(0001)", "cells_in_the_ending": 1, "outer_planes_before_relaxing": "Zr, Zr at 2.6 Å", "note": "The lattice lengths are the unstrained crystal's, and the bare levels the strained film's.", "bare_work_function_eV": 4.4}, "fit": "9 cells of Zr(0001) on 5 of PbTiO₃(100), with [1-100] along [011], in 80.5 Å² and 170 atoms; the film is strained by +2.9% and −4.2% in the plane and +0.2% along its normal", "values": {"electron_barrier_eV": 0.19, "hole_barrier_eV": 2.67, "work_of_separation_J_per_m2": 3.05, "shortest_distance_across_A": 2.11, "interface_dipole_eV": 0.94}, "standard_errors": {"electron_barrier_eV": 0.2, "hole_barrier_eV": 0.2, "interface_dipole_eV": 0.2}, "definitions": {"electron_barrier_eV": "The substrate's conduction edge less the Fermi level.", "hole_barrier_eV": "The Fermi level less the substrate's valence edge.", "work_of_separation_J_per_m2": "The energy to part the interface into two relaxed slabs, with the film still strained.", "shortest_distance_across_A": "The shortest distance between an atom of the substrate and one of the film.", "interface_dipole_eV": "How far joining raises the film's levels against the substrate's, from where a common vacuum level puts them.", "standard_errors": "Rough allowances for tied endings, a field in a slab, charge in r²SCAN's bands or a semimetal's gap on the k-mesh. They aren't statistical, and leave out the method's own error."}, "search": ["the learned potential PET-MAD, with D3's dispersion, relaxed 32 placings of 2 pairs of endings, and has a work of separation of 3.15 J/m² for this one", "PbTiO₃ ends, before relaxing and in one cell of its face, in TiO₂, PbO at 1.9 Å", "Zr ends, before relaxing and in one cell of its face, in Zr, Zr at 2.6 Å"], "other_endings": ["in the same DFT with PbTiO₃ ending in PbO, TiO₂ at 1.9 Å, which ranks 1.17 J/m² behind: electron barrier 0.46 eV, hole barrier 2.40 eV, dipole +1.66 eV and work of separation 1.88 J/m², with a bare ionisation energy of 5.13 eV for PbTiO₃ and Zr–O nearest across (its joined cell's furthest atom, of Zr, moved 0.75 Å; less sure, for charge in r²SCAN's own bands)"], "bonding": "shortest distance across 2.11 Å (Zr–O, the film's atom first); contacts within 1.17 times their covalent radii and 0.7 Å of both atoms' shortest: Zr–O 18.6 per nm² at 2.11–2.45 Å, Zr–Ti 2.5 per nm² at 2.86–2.87 Å", "structure": {"cell_A": [[3.895, 4.133, 0.0], [-11.686, 8.266, 0.0], [0.0, 0.0, 43.2]], "symbols": "Pb O Ti O O Pb O Ti O O Pb O Ti O O Pb O Ti O O Pb O Ti O O Pb O Ti O O Pb O Ti O O Pb O Ti O O Pb O Ti O O Pb O Ti O O Pb O Ti O O Pb O Ti O O Pb O Ti O O Pb O Ti O O Pb O Ti O O Pb O Ti O O Pb O Ti O O Pb O Ti O O Pb O Ti O O Pb O Ti O O Pb O Ti O O Pb O Ti O O Pb O Ti O O Pb O Ti O O Pb O Ti O O Zr Zr Zr Zr Zr Zr Zr Zr Zr Zr Zr Zr Zr Zr Zr Zr Zr Zr Zr Zr Zr Zr Zr Zr Zr Zr Zr Zr Zr Zr Zr Zr Zr Zr Zr Zr Zr Zr Zr Zr Zr Zr Zr Zr Zr", "substrate_atoms": 125, "positions_from_the_learned_potential_A": [[-7.78, 8.09, 6.59], [-5.85, 10.85, 6.58], [-5.84, 10.48, 8.43], [-5.85, 8.7, 8.44], [-7.79, 10.84, 8.46], [-7.78, 8.25, 10.46], [-5.85, 10.82, 10.43], [-5.84, 10.5, 12.37], [-5.84, 8.71, 12.37], [-7.79, 10.81, 12.37], [-7.79, 8.28, 14.31], [-5.84, 10.81, 14.31], [-5.84, 10.5, 16.26], [-5.84, 8.71, 16.26], [-7.79, 10.81, 16.26], [-7.79, 8.28, 18.21], [-5.84, 10.81, 18.21], [-5.84, 10.53, 20.14], [-5.84, 8.75, 20.24], [-7.76, 10.82, 20.21], [-7.79, 8.32, 21.97], [-5.75, 10.91, 22.19], [-5.87, 10.33, 24.05], [-5.96, 8.51, 24.33], [-7.72, 10.97, 24.11], [-3.89, 3.96, 6.59], [-1.95, 6.71, 6.58], [-1.94, 6.35, 8.43], [-1.95, 4.57, 8.44], [-3.9, 6.71, 8.46], [-3.89, 4.12, 10.46], [-1.95, 6.69, 10.43], [-1.95, 6.36, 12.37], [-1.95, 4.58, 12.37], [-3.9, 6.68, 12.37], [-3.9, 4.15, 14.31], [-1.95, 6.68, 14.31], [-1.95, 6.36, 16.26], [-1.95, 4.58, 16.26], [-3.9, 6.68, 16.26], [-3.9, 4.15, 18.21], [-1.95, 6.68, 18.21], [-1.95, 6.36, 20.11], [-1.94, 4.57, 20.17], [-3.91, 6.7, 20.21], [-3.91, 4.05, 22.08], [-1.94, 6.73, 22.07], [-1.92, 6.05, 23.94], [-1.75, 4.25, 24.24], [-3.76, 6.65, 24.07], [-3.89, 8.09, 6.59], [-5.85, 6.71, 6.58], [-5.84, 6.35, 8.43], [-5.85, 4.57, 8.44], [-7.79, 6.71, 8.46], [-3.89, 8.25, 10.46], [-5.85, 6.69, 10.43], [-5.84, 6.36, 12.37], [-5.84, 4.58, 12.37], [-7.79, 6.68, 12.37], [-3.9, 8.28, 14.31], [-5.84, 6.68, 14.31], [-5.84, 6.36, 16.26], [-5.84, 4.58, 16.26], [-7.79, 6.68, 16.26], [-3.9, 8.28, 18.21], [-5.84, 6.68, 18.21], [-5.85, 6.37, 20.16], [-5.88, 4.59, 20.18], [-7.79, 6.73, 20.19], [-3.85, 8.22, 22.05], [-5.91, 6.66, 22.15], [-5.81, 6.57, 24.14], [-5.35, 4.96, 25.16], [-7.85, 6.46, 24.63], [-7.78, 12.23, 6.59], [1.95, 2.58, 6.58], [1.95, 2.21, 8.43], [-9.74, 8.7, 8.44], [-0.0, 2.58, 8.46], [-7.78, 12.38, 10.46], [1.94, 2.56, 10.43], [1.95, 2.23, 12.37], [-9.74, 8.71, 12.37], [-0.0, 2.54, 12.37], [-0.0, 0.02, 14.31], [1.95, 2.54, 14.31], [1.95, 2.23, 16.26], [-9.74, 8.71, 16.26], [-0.0, 2.54, 16.26], [-0.0, 0.02, 18.21], [1.95, 2.54, 18.21], [1.97, 2.26, 20.14], [-9.69, 8.72, 20.21], [-0.0, 2.51, 20.17], [0.07, 0.09, 22.07], [1.94, 2.58, 22.08], [1.91, 2.63, 24.05], [-9.44, 9.35, 25.21], [0.02, 2.08, 24.12], [0.01, 3.96, 6.59], [-1.95, 2.58, 6.58], [-1.94, 2.21, 8.43], [1.94, 4.57, 8.44], [-0.0, 6.71, 8.46], [0.01, 4.12, 10.46], [-1.95, 2.56, 10.43], [-1.95, 2.23, 12.37], [1.95, 4.58, 12.37], [-0.0, 6.68, 12.37], [-0.0, 4.15, 14.31], [-1.95, 2.54, 14.31], [-1.95, 2.23, 16.26], [1.95, 4.58, 16.26], [-0.0, 6.68, 16.26], [-0.0, 4.15, 18.21], [-1.95, 2.54, 18.21], [-1.95, 2.21, 20.14], [1.92, 4.55, 20.16], [-0.01, 6.68, 20.17], [-0.02, 4.15, 21.93], [-1.98, 2.51, 22.07], [-1.92, 2.28, 24.11], [1.62, 4.51, 24.22], [-0.13, 6.75, 24.12], [0.5, 1.66, 36.62], [-1.39, 2.16, 34.19], [0.44, 1.68, 31.58], [-1.41, 2.2, 28.97], [0.42, 1.64, 26.25], [-9.02, 7.63, 36.62], [-10.91, 8.13, 34.19], [-9.09, 7.65, 31.58], [-10.97, 8.13, 28.93], [-8.95, 7.69, 26.4], [-8.16, 10.84, 36.62], [1.64, 3.07, 34.19], [-8.22, 10.86, 31.58], [1.62, 3.01, 28.99], [-8.0, 10.72, 26.27], [-6.86, 5.33, 36.62], [-4.85, 9.96, 34.19], [-6.92, 5.35, 31.58], [-4.89, 9.99, 29.05], [-6.89, 5.34, 26.54], [-5.99, 8.54, 36.62], [-7.88, 9.04, 34.19], [-6.06, 8.57, 31.58], [-7.9, 9.0, 29.02], [-5.91, 8.48, 26.49], [-0.8, 7.17, 36.62], [-2.68, 7.67, 34.19], [-0.86, 7.19, 31.58], [-2.69, 7.61, 28.96], [-0.59, 7.3, 26.17], [-3.83, 6.25, 36.62], [-5.71, 6.75, 34.19], [-3.89, 6.27, 31.58], [-5.71, 6.74, 29.05], [-3.82, 6.29, 26.22], [1.36, 4.87, 36.62], [-0.52, 5.37, 34.19], [1.3, 4.89, 31.58], [-0.5, 5.42, 29.0], [1.45, 4.6, 26.39], [-1.67, 3.95, 36.62], [-3.55, 4.45, 34.19], [-1.73, 3.97, 31.58], [-3.6, 4.48, 28.98], [-1.65, 4.2, 26.44]], "relaxed_positions_A": [[-7.78, 8.09, 6.59], [-5.85, 10.85, 6.58], [-5.84, 10.48, 8.43], [-5.85, 8.7, 8.44], [-7.79, 10.84, 8.46], [-7.78, 8.25, 10.46], [-5.85, 10.82, 10.43], [-5.84, 10.5, 12.37], [-5.84, 8.71, 12.37], [-7.79, 10.81, 12.37], [-7.79, 8.28, 14.31], [-5.84, 10.81, 14.31], [-5.84, 10.5, 16.26], [-5.84, 8.71, 16.26], [-7.79, 10.81, 16.26], [-7.79, 8.28, 18.21], [-5.84, 10.81, 18.21], [-5.83, 10.55, 20.16], [-5.83, 8.75, 20.26], [-7.75, 10.84, 20.22], [-7.77, 8.32, 21.97], [-5.74, 10.91, 22.21], [-5.85, 10.32, 24.09], [-5.85, 8.5, 24.32], [-7.71, 10.96, 24.14], [-3.89, 3.96, 6.59], [-1.95, 6.71, 6.58], [-1.94, 6.35, 8.43], [-1.95, 4.57, 8.44], [-3.9, 6.71, 8.46], [-3.89, 4.12, 10.46], [-1.95, 6.69, 10.43], [-1.95, 6.36, 12.37], [-1.95, 4.58, 12.37], [-3.9, 6.68, 12.37], [-3.9, 4.15, 14.31], [-1.95, 6.68, 14.31], [-1.95, 6.36, 16.26], [-1.95, 4.58, 16.26], [-3.9, 6.68, 16.26], [-3.9, 4.15, 18.21], [-1.95, 6.68, 18.21], [-1.96, 6.35, 20.12], [-1.95, 4.56, 20.19], [-3.91, 6.7, 20.2], [-3.95, 4.01, 22.09], [-1.97, 6.71, 22.08], [-1.97, 5.97, 23.93], [-1.8, 4.18, 24.33], [-3.77, 6.61, 24.14], [-3.89, 8.09, 6.59], [-5.85, 6.71, 6.58], [-5.84, 6.35, 8.43], [-5.85, 4.57, 8.44], [-7.79, 6.71, 8.46], [-3.89, 8.25, 10.46], [-5.85, 6.69, 10.43], [-5.84, 6.36, 12.37], [-5.84, 4.58, 12.37], [-7.79, 6.68, 12.37], [-3.9, 8.28, 14.31], [-5.84, 6.68, 14.31], [-5.84, 6.36, 16.26], [-5.84, 4.58, 16.26], [-7.79, 6.68, 16.26], [-3.9, 8.28, 18.21], [-5.84, 6.68, 18.21], [-5.84, 6.36, 20.16], [-5.87, 4.58, 20.19], [-7.77, 6.74, 20.19], [-3.88, 8.21, 22.05], [-5.89, 6.68, 22.17], [-5.81, 6.55, 24.14], [-5.39, 4.92, 25.14], [-7.79, 6.5, 24.67], [-7.78, 12.23, 6.59], [1.95, 2.58, 6.58], [1.95, 2.21, 8.43], [-9.74, 8.7, 8.44], [-0.0, 2.58, 8.46], [-7.78, 12.38, 10.46], [1.94, 2.56, 10.43], [1.95, 2.23, 12.37], [-9.74, 8.71, 12.37], [0.0, 2.54, 12.37], [0.0, 0.02, 14.31], [1.95, 2.54, 14.31], [1.95, 2.23, 16.26], [-9.74, 8.71, 16.26], [0.0, 2.54, 16.26], [0.0, 0.02, 18.21], [1.95, 2.54, 18.21], [1.97, 2.27, 20.16], [-9.68, 8.72, 20.23], [-0.01, 2.52, 20.19], [0.07, 0.05, 22.09], [1.95, 2.61, 22.11], [1.93, 2.6, 24.07], [-9.41, 9.34, 25.24], [0.03, 2.07, 24.13], [0.01, 3.96, 6.59], [-1.95, 2.58, 6.58], [-1.94, 2.21, 8.43], [1.94, 4.57, 8.44], [-0.0, 6.71, 8.46], [0.01, 4.12, 10.46], [-1.95, 2.56, 10.43], [-1.95, 2.23, 12.37], [1.95, 4.58, 12.37], [0.0, 6.68, 12.37], [0.0, 4.15, 14.31], [-1.95, 2.54, 14.31], [-1.95, 2.23, 16.26], [1.95, 4.58, 16.26], [0.0, 6.68, 16.26], [0.0, 4.15, 18.21], [-1.95, 2.54, 18.21], [-1.96, 2.22, 20.15], [1.9, 4.55, 20.17], [-0.02, 6.68, 20.18], [-0.0, 4.12, 21.96], [-2.0, 2.5, 22.09], [-1.94, 2.23, 24.08], [1.62, 4.5, 24.26], [-0.2, 6.67, 24.13], [0.55, 1.62, 36.6], [-1.34, 2.12, 34.17], [0.48, 1.64, 31.56], [-1.37, 2.16, 29.01], [0.42, 1.62, 26.29], [-8.98, 7.59, 36.6], [-10.86, 8.09, 34.17], [-9.04, 7.61, 31.56], [-10.97, 8.14, 28.94], [-8.98, 7.67, 26.46], [-8.11, 10.8, 36.6], [1.69, 3.03, 34.17], [-8.17, 10.82, 31.56], [1.61, 2.96, 28.99], [-8.0, 10.71, 26.33], [-6.81, 5.29, 36.6], [-4.8, 9.92, 34.17], [-6.87, 5.31, 31.56], [-4.9, 9.97, 29.03], [-6.95, 5.31, 26.52], [-5.95, 8.5, 36.6], [-7.83, 9.0, 34.17], [-6.01, 8.53, 31.56], [-7.92, 9.0, 29.03], [-5.94, 8.46, 26.54], [-0.75, 7.13, 36.6], [-2.64, 7.63, 34.17], [-0.82, 7.15, 31.56], [-2.7, 7.59, 28.92], [-0.68, 7.27, 26.17], [-3.78, 6.21, 36.6], [-5.67, 6.71, 34.17], [-3.85, 6.23, 31.56], [-5.71, 6.7, 29.03], [-3.84, 6.24, 26.31], [1.41, 4.83, 36.6], [-0.47, 5.33, 34.17], [1.35, 4.85, 31.56], [-0.52, 5.43, 28.93], [1.44, 4.66, 26.46], [-1.62, 3.91, 36.6], [-3.5, 4.41, 34.17], [-1.68, 3.93, 31.56], [-3.62, 4.44, 29.0], [-1.7, 4.01, 26.52]], "largest_force_eV_per_A": 0.058}, "notes_on_the_results": {"warnings": ["The Fermi level has reached r²SCAN's own conduction band, whose carriers hold it back, so the barriers are less sure. The edges are read just behind the relaxed atoms.", "The joined cell has rearranged, moving an atom of O in PbTiO₃ by 1.4 Å, and another search could end elsewhere."]}, "run_times": ["structure search with the learned potential PET-MAD and D3 (170 atoms): 404 s on 16 vCPUs (AMD EPYC).", "r²SCAN+rVV10 potentials and edges of a bulk crystal in our DFT code (5 atoms): 4 s on 16 vCPUs (AMD EPYC).", "HSE06 band edges of a bulk crystal in our DFT code (5 atoms): 10 s on 16 vCPUs (AMD EPYC).", "r²SCAN+rVV10 relaxation of a slab in our DFT code, 5 runs (45 to 170 atoms): 74 to 1,299 s each on 16 vCPUs (AMD EPYC, Intel Xeon).", "r²SCAN+rVV10 single point of a slab in our DFT code, 5 runs (45 to 170 atoms): 32 to 593 s each on 16 vCPUs (AMD EPYC)."]}